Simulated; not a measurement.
{"formula": "Sr2ScO3I", "space_group": "P4/nmm", "property": "Bader charges", "method": {"name": "r²SCAN+rVV10, with Bader's analysis of the density", "program": "our DFT code", "known_error": "In our tests on over 100 crystals, our DFT code's and VASP's mean charges of an element differed by 0.01 e in the median, and by about 0.3 e at most, in perchlorates, where our DFT code's match a calculation with all the electrons."}, "notes": ["A Bader charge is not an oxidation state: in a salt it's usually smaller, and in an alloy it also counts how the atoms share the space.", "Our own script averages the atoms' charges, and gives any maximum of the density on a bond between two like atoms of a non-metal or metalloid to those atoms.", "The values leave out spin–orbit coupling.", "The remaining notes are on the crystal's structure and ground state.", "The gap in r²SCAN+rVV10 is typically 20 to 30% too narrow, by our tests.", "With spin–orbit coupling a gap in r²SCAN+rVV10 is usually too narrow, so it needn't be nearer the real one than the gap without."], "values": {"mean_charges_e": {"Sr": 1.56, "Sc": 2.0, "O": -1.46, "I": -0.76}, "mean_basin_volumes_Å3": {"Sr": 17.4, "Sc": 8.7, "O": 15.5, "I": 45.5}}, "structure": {"origin_choice": 2, "cell": {"a": 4.102, "c": 16.128}, "sites": [["Sr", "2c", 0.25, 0.25, 0.0837], ["Sr", "2c", 0.25, 0.25, 0.3006], ["Sc", "2c", 0.25, 0.25, 0.8141], ["O", "2c", 0.25, 0.25, 0.9358], ["O", "4f", 0.75, 0.25, 0.205], ["I", "2c", 0.25, 0.25, 0.5964]], "relaxed_in": "r²SCAN+rVV10", "starting_structure": "a guess, made by putting other elements into another crystal's structure, and relaxing or resizing it with learned potentials"}, "ground_state": {"method": "r²SCAN+rVV10", "program": "our DFT code", "energy_above_hull_meV_per_atom": 0, "magnetic_order": "none"}, "run_times": {"this_property": ["Our DFT code, r²SCAN+rVV10 single point with Bader charges (14 atoms, 243 k-points): 26 s on 4 vCPUs (Intel Xeon)."]}}